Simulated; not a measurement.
{"title": "Ordered monolayers of R–PO(OH)₂ (R = undec-10-enyl) on bare Rh(111)", "method": "Plane-wave PAW DFT in VASP 6.6.1, at 0 K with no vibrations. rev-vdW-DF2 relaxed the structures, and r²SCAN+rVV10, optB88-vdW and BEEF-vdW are single points on those. The three vdW-DFs use VASP's recommended PAW datasets at 500 eV, and r²SCAN+rVV10 harder ones at 600 eV. The single points have real-space projectors, a dipole correction and on a metal a finer mesh of k-points than the relaxations. Smearing is Gaussian, of 0.15 eV on a metal and otherwise 0.03, and energies are extrapolated to none. At each density, rigid molecules with extended chains were packed from random starts, the learned potential PET-MAD-S with D3 relaxed and varied the best of those, and DFT relaxed the lowest few. The free molecule is the lowest of up to four conformers, with its chain extended. A second search on the potential began from the lowest arrangements of the heads and their protons that it had found with ethyl tails.", "known_errors": "This kind of calculation missed our marks against measured monolayers, each of which was compared at its measured density, or else at the one with the lowest energy per molecule. For 33 layers the change of work function was off by 0.5 to 0.6 eV (69 to 87%, by the functional), mostly too negative, which is about as poor as guessing one value. Only 8 of those were measured from a clean face, and there rev-vdW-DF2 was off by 0.4 eV (56%). The tilts of 22 were off by 23° (109%), mostly too large. The thicknesses of 13 were off by 18%, and the densities of 18 by 19%, both mostly too small. The energies are unchecked. A second, harder search of 55 random layers found a packing over 0.1 eV lower for 3 of them, by up to 0.3 eV (16%). It moved their changes of work function, which depend strongly on the packing, by about 0.14 eV (12%) on average, and by up to 1.6 eV. Finer k-points moved 16 layers' energies by at most 0.02 eV (0.3% on average). The layer is a perfect crystal with at most three molecules in its cell, on a flat face. So small a cell can space the heads unevenly, which overstates a layer's crowding. A real layer has disordered chains, domains and pinholes, and may rebuild the face, as thiolates do on Cu, Ag and Au by binding adatoms. The search started from the stated form of the head, with acidic protons free to move, so another form may be lower. No barrier to forming the layer, or to its falling apart, was calculated. The energies leave out the entropy that a gas loses on binding, and any solvent, so they don't by themselves say which density forms. ", "face": {"name": "bare Rh(111)", "made": "The slab was cut from the bulk crystal, with 4 atomic layers. The lowest 2 are held at the bulk's places. It keeps the lattice constants of r²SCAN+rVV10, and was relaxed again in each layer's own cell.", "caveat": "In r²SCAN+rVV10 this slab is slightly lower with weak magnetic moments, which are probably an artefact of the functional."}, "molecule": {"formula": "C₁₁H₂₃O₃P", "smiles": "OP(=O)(O)CCCCCCCCCC=C", "R": "undec-10-enyl"}, "equation": "R–PO(OH)₂ → RPO₃H* + ½ H₂", "notation": "* marks what is on the face, and a negative energy is downhill from the clean face and the gas. A tilt is from the face's normal, and the thickness runs from the clean face's highest atom to each molecule's highest, both other than H, and is averaged over the cell's molecules. The change of work function is that of the vacuum level over the face, against that under the slab.", "layers": [{"molecules_per_nm²": 4.6, "area_per_molecule_Å²": 21.7, "molecules_in_the_cell": 2, "k_points": "5×9", "energy_of_the_equation_per_molecule_eV": {"rev-vdW-DF2": -2.25, "r²SCAN+rVV10": -2.54, "optB88-vdW": -2.72, "BEEF-vdW": -1.62}, "energy_per_area_in_rev-vdW-DF2_eV_per_nm²": -10.3, "change_of_work_function_eV": {"rev-vdW-DF2": -1.54, "r²SCAN+rVV10": -1.44, "optB88-vdW": -1.5, "BEEF-vdW": -1.31}, "work_function_of_the_clean_slab_eV": {"rev-vdW-DF2": 5.46, "r²SCAN+rVV10": 5.25, "optB88-vdW": 5.47, "BEEF-vdW": 5.36}, "tilt_of_each_tail_degrees": [31, 33], "thickness_Å": 15.1, "gauche_bonds_within_the_cell's_tails": 0, "each_molecule's_bonds_to_the_face_Å": ["O–Rh 2.09, O–Rh 2.13", "O–Rh 2.12, O–Rh 2.16"], "packings_relaxed_with_the_potential": 240, "DFT's_other_packings_above_it_eV_per_molecule": [0.02, 0.02]}, {"molecules_per_nm²": 4.02, "area_per_molecule_Å²": 24.9, "molecules_in_the_cell": 1, "k_points": "8×9", "energy_of_the_equation_per_molecule_eV": {"rev-vdW-DF2": -2.31, "r²SCAN+rVV10": -2.63, "optB88-vdW": -2.79, "BEEF-vdW": -1.52}, "energy_per_area_in_rev-vdW-DF2_eV_per_nm²": -9.3, "change_of_work_function_eV": {"rev-vdW-DF2": -1.47, "r²SCAN+rVV10": -1.38, "optB88-vdW": -1.43, "BEEF-vdW": -1.26}, "work_function_of_the_clean_slab_eV": {"rev-vdW-DF2": 5.46, "r²SCAN+rVV10": 5.25, "optB88-vdW": 5.47, "BEEF-vdW": 5.37}, "tilt_of_each_tail_degrees": [49], "thickness_Å": 12.6, "gauche_bonds_within_the_cell's_tails": 0, "each_molecule's_bonds_to_the_face_Å": ["O–Rh 2.11, O–Rh 2.15"], "packings_relaxed_with_the_potential": 240, "DFT's_other_packings_above_it_eV_per_molecule": [0.04, 0.12, 0.18]}, {"molecules_per_nm²": 3.22, "area_per_molecule_Å²": 31.1, "molecules_in_the_cell": 1, "k_points": "6×9", "energy_of_the_equation_per_molecule_eV": {"rev-vdW-DF2": -2.28, "r²SCAN+rVV10": -2.55, "optB88-vdW": -2.73, "BEEF-vdW": -1.74}, "energy_per_area_in_rev-vdW-DF2_eV_per_nm²": -7.3, "change_of_work_function_eV": {"rev-vdW-DF2": -1.13, "r²SCAN+rVV10": -1.06, "optB88-vdW": -1.1, "BEEF-vdW": -0.95}, "work_function_of_the_clean_slab_eV": {"rev-vdW-DF2": 5.46, "r²SCAN+rVV10": 5.26, "optB88-vdW": 5.47, "BEEF-vdW": 5.37}, "tilt_of_each_tail_degrees": [54], "thickness_Å": 11.4, "gauche_bonds_within_the_cell's_tails": 0, "each_molecule's_bonds_to_the_face_Å": ["O–Rh 2.11, O–Rh 2.14"], "packings_relaxed_with_the_potential": 239, "DFT's_other_packings_above_it_eV_per_molecule": [0.01, 0.14]}], "between_the_densities": {"molecules_per_nm²_with_the_lowest_energy_per_molecule": {"rev-vdW-DF2": 4.02, "r²SCAN+rVV10": 4.02, "optB88-vdW": 4.02, "BEEF-vdW": 3.22}, "one_density_is_within_0.05_eV_of_the_lowest_in_every_method": false, "energy_of_each_added_molecule_eV": {"from 3.22 to 4.02 per nm²": {"rev-vdW-DF2": -2.4, "r²SCAN+rVV10": -3.0, "optB88-vdW": -3.0, "BEEF-vdW": -0.6}, "from 4.02 to 4.60 per nm²": {"rev-vdW-DF2": -1.8, "r²SCAN+rVV10": -1.9, "optB88-vdW": -2.2, "BEEF-vdW": -2.3}}, "note": "An added molecule's energy is a small difference between two layers, which magnifies their errors several times."}, "structure_of_one_layer": {"molecules_per_nm²": 4.6, "cell_Å": [[-6.696, -6.959, 0.0], [4.018, -2.32, 0.0], [0.0, 0.0, 42.0]], "atoms_Å": ["Rh 2.68 -3.09 1.00 held", "Rh 0.00 -1.55 3.19 held", "Rh 1.35 -2.32 5.37", "Rh 2.66 -3.13 7.53", "Rh 0.00 -3.09 1.00 held", "Rh 1.34 -3.87 3.19 held", "Rh -1.34 -2.32 5.33", "Rh -0.01 -3.11 7.48", "Rh -2.68 -7.73 1.00 held", "Rh -5.36 -6.19 3.19 held", "Rh -4.02 -6.96 5.39", "Rh -2.67 -7.74 7.51", "Rh 1.34 -0.77 1.00 held", "Rh 2.68 -1.55 3.19 held", "Rh 0.00 0.00 5.37", "Rh 1.34 -0.79 7.56", "Rh -1.34 -5.41 1.00 held", "Rh 0.00 -6.19 3.19 held", "Rh -2.68 -4.65 5.36", "Rh -1.32 -5.40 7.58", "Rh -4.02 -5.41 1.00 held", "Rh -2.68 -6.19 3.19 held", "Rh -1.33 -6.95 5.40", "Rh -4.01 -5.42 7.60", "Rh -2.68 -3.09 1.00 held", "Rh -1.34 -3.87 3.19 held", "Rh -0.00 -4.64 5.34", "Rh -2.67 -3.09 7.48", "O -8.03 -8.12 9.58", "P -6.83 -7.51 10.31", "O -5.46 -7.83 9.69", "O -7.00 -5.93 10.38", "C -6.82 -8.16 11.99", "C -5.69 -7.58 12.85", "C -5.62 -8.21 14.24", "C -4.45 -7.68 15.05", "C -4.33 -8.30 16.44", "C -3.13 -7.78 17.23", "C -2.99 -8.40 18.62", "C -1.78 -7.87 19.39", "C -1.66 -8.45 20.80", "C -0.46 -7.93 21.52", "C -0.48 -7.23 22.66", "H -7.95 -5.64 10.18", "H -6.72 -9.25 11.89", "H -7.81 -7.96 12.43", "H -4.73 -7.72 12.34", "H -5.82 -6.48 12.94", "H -6.57 -8.04 14.78", "H -5.52 -9.31 14.13", "H -3.51 -7.85 14.49", "H -4.54 -6.58 15.15", "H -5.26 -8.12 17.02", "H -4.25 -9.40 16.34", "H -3.20 -6.68 17.31", "H -2.20 -7.98 16.65", "H -3.92 -8.20 19.20", "H -2.92 -9.50 18.52", "H -1.84 -6.77 19.45", "H -0.86 -8.10 18.82", "H -1.62 -9.55 20.73", "H -2.58 -8.21 21.38", "H 0.51 -8.14 21.04", "H -1.42 -6.99 23.16", "H 0.44 -6.86 23.12", "O -2.93 -3.32 10.55", "P -2.66 -4.87 10.41", "O -3.84 -5.55 9.71", "O -1.29 -5.08 9.71", "C -2.50 -5.51 12.09", "C -1.38 -4.87 12.93", "C -1.24 -5.52 14.31", "C -0.04 -5.01 15.11", "C 0.10 -5.67 16.48", "C 1.34 -5.19 17.25", "C 1.51 -5.85 18.62", "C 2.76 -5.37 19.36", "C 2.94 -6.00 20.75", "C 4.20 -5.54 21.41", "C 4.27 -4.88 22.57", "H 0.14 -5.37 10.25", "H -2.32 -6.60 11.97", "H -3.48 -5.39 12.59", "H -0.41 -4.96 12.39", "H -1.57 -3.79 13.04", "H -2.17 -5.36 14.89", "H -1.15 -6.62 14.18", "H 0.88 -5.17 14.52", "H -0.13 -3.91 15.24", "H -0.80 -5.48 17.08", "H 0.16 -6.77 16.36", "H 1.28 -4.09 17.38", "H 2.24 -5.38 16.64", "H 0.61 -5.64 19.25", "H 1.54 -6.95 18.51", "H 2.72 -4.27 19.46", "H 3.65 -5.58 18.74", "H 2.96 -7.10 20.64", "H 2.07 -5.75 21.38", "H 5.14 -5.76 20.88", "H 3.36 -4.63 23.13", "H 5.22 -4.56 23.00"]}, "run_times": ["rev-vdW-DF2 relaxation of a molecule in VASP, with the learned potential PET-MAD-S choosing the steps, 3 runs (38 atoms): 414 to 546 s each on 32 vCPUs (AMD EPYC, Intel Xeon).", "single points of a molecule in VASP, in rev-vdW-DF2, optB88-vdW, BEEF-vdW (38 atoms): 464 s on 32 vCPUs (AMD EPYC).", "single points of a molecule in VASP, in r²SCAN+rVV10 (38 atoms): 563 s on 32 vCPUs (AMD EPYC).", "rev-vdW-DF2 relaxation of a molecule in VASP, with the learned potential PET-MAD-S choosing the steps (2 atoms): 160 s on 8 vCPUs (AMD EPYC).", "single points of a molecule in VASP, in rev-vdW-DF2, optB88-vdW, BEEF-vdW (2 atoms): 206 s on 8 vCPUs (AMD EPYC).", "single points of a molecule in VASP, in r²SCAN+rVV10 (2 atoms): 183 s on 8 vCPUs (AMD EPYC).", "search over packings with the learned potential PET-MAD-S and D3, 6 runs (52 to 102 atoms): 280 to 827 s each on 32 vCPUs (AMD EPYC, Intel Xeon).", "rev-vdW-DF2 relaxation in VASP, with the learned potential PET-MAD-S choosing the steps, 10 runs (53 to 102 atoms): 657 to 7,622 s each on 32 vCPUs (AMD EPYC, Intel Xeon).", "rev-vdW-DF2 relaxation in VASP, with the learned potential PET-MAD-S choosing the steps, 7 runs (16 to 28 atoms): 886 to 4,140 s each on 16 vCPUs (AMD EPYC, Intel Xeon).", "single points in VASP, in rev-vdW-DF2, optB88-vdW, BEEF-vdW, 4 runs (53 to 102 atoms): 2,292 to 6,183 s each on 32 vCPUs (AMD EPYC).", "single points in VASP, in r²SCAN+rVV10, 6 runs (16 to 102 atoms): 2,300 to 14,069 s each on 32 vCPUs (AMD EPYC).", "single points in VASP, in rev-vdW-DF2, with spin, 3 runs (53 to 102 atoms): 810 to 2,312 s each on 32 vCPUs (AMD EPYC).", "single points in VASP, in rev-vdW-DF2, optB88-vdW, BEEF-vdW, 4 runs (16 to 28 atoms): 2,597 to 6,991 s each on 16 vCPUs (AMD EPYC, Intel Xeon).", "search over packings with the learned potential PET-MAD-S and D3, 12 runs (28 to 57 atoms): 192 to 685 s each on 16 vCPUs (AMD EPYC, Intel Xeon)."]}